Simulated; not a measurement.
{"formula": "Ba2Ag5CmS6", "space_group": "C2/m", "property": "orbital make-up of the electronic states", "method": {"name": "r²SCAN, with Löwdin's projections of the states", "program": "our DFT code", "known_error": "In our tests on 61 crystals, our DFT code and VASP agreed within 0.05 eV on a centre and 1 point on a share nine times in ten, but another choice of orbitals often changes a share by 10 to 60% of itself, and typically moves a centre by 0.1 eV, or by 0.3 for an early metal's d and 0.7 for a metal's p."}, "notes": ["Our DFT code projects the states on free atoms' orbitals, made orthogonal by Löwdin's method, and our own script averages over energy, so counts and shares are approximate.", "A shell's centre is the mean energy of the middle 80% of its filled states, over all its element's atoms, and its marks are the means around their 10% and 90% points. Its count includes its share of the bonds, so a formally empty shell has one too.", "Energies are from the valence-band top, and states are counted down to −12 eV, or −17 for Ba 5p, Cm 6d and S 3p. A shell may have gaps between its marks, so its centre is a mean and needn't be a level. Weight in a distant band can pull a mark far out, and the centre too.", "In reality the 5f states of Cm are much changed by spin–orbit coupling and by correlation, which are left out, so their figures are only a rough guide.", "The shares of the highest filled and the lowest empty state are means over any states that are degenerate with them. Those within 0.3 eV can differ, since a flatter band nearby can outweigh that state.", "The rest of the states lies in shells that aren't named, such as most elements' outer s, or in no orbital, as between the atoms. Most metals' empty p shells aren't projected on, so their neighbours' counts and shares take in part of that weight.", "The empty d shell of Ba is projected on for the shares, and not for the counts.", "The d shells of Ba and Cm are wide enough to take in part of the neighbours' states, so their weight in the filled states can be too high.", "These states are calculated without spin–orbit coupling, which would split Ba 5p.", "The remaining notes are on the crystal's structure and ground state.", "Nearly all the compounds of Cm from which the hull is built are copies of like elements' compounds, so a missing competing phase is likelier than usual.", "The gap in r²SCAN is typically 20 to 30% too narrow, by our tests.", "r²SCAN can choose the wrong magnetic order, or give one to a crystal that really has none."], "values": {"filled_shells": {"Ag 4d": {"electrons_per_atom": 9.8, "centre_eV": -3.59, "lower_mark_eV": -4.8, "upper_mark_eV": -1.8}, "Ba 5p": {"electrons_per_atom": 6.0, "centre_eV": -12.71, "lower_mark_eV": -13.5, "upper_mark_eV": -11.8}, "Cm 6d": {"electrons_per_atom": 1.9, "centre_eV": null, "lower_mark_eV": null, "upper_mark_eV": -1.5}, "Cm 5f": {"electrons_per_atom": 7.2, "centre_eV": -2.84, "lower_mark_eV": -3.2, "upper_mark_eV": -2.1}, "S 3p": {"electrons_per_atom": 5.0, "centre_eV": -2.61, "lower_mark_eV": -4.8, "upper_mark_eV": -0.7}}, "shares_within_0.3_eV_of_the_valence_band_top_percent": {"S 3p": 63, "Ag 4d": 29, "Ba 5d": 2, "Cm 5f": 1, "Cm 6d": 1, "the rest": 3}, "shares_within_0.3_eV_of_the_conduction_band_bottom_percent": {"Cm 6d": 35, "Ba 5d": 28, "Cm 5f": 9, "S 3p": 7, "Ag 4d": 2, "the rest": 19}, "shares_of_the_highest_filled_state_percent": {"S 3p": 67, "Ag 4d": 28, "Ba 5d": 2, "Cm 5f": 2, "the rest": 2}, "shares_of_the_lowest_empty_state_percent": {"Cm 6d": 42, "Ba 5d": 35, "S 3p": 4, "Ag 4d": 1, "the rest": 17}}, "structure": {"cell": {"a": 13.98, "b": 4.215, "c": 11.225, "beta": 94.94}, "sites": [["Ag", "2a", 0, 0, 0], ["Ag", "4i", 0.019, 0, 0.2529], ["Ag", "4i", 0.3559, 0, 0.0396], ["Ba", "4i", 0.2526, 0, 0.7056], ["Cm", "2d", 0, 0.5, 0.5], ["S", "4i", 0.1281, 0, 0.4511], ["S", "4i", 0.1584, 0, 0.1003], ["S", "4i", 0.4133, 0, 0.2636]], "relaxed_in": "r²SCAN", "starting_structure": "a guess, made by putting other elements into another crystal's structure, with its cell estimated from like compounds, by learned potentials and a fit to DFT's volumes"}, "ground_state": {"method": "r²SCAN", "program": "our DFT code", "energy_above_hull_meV_per_atom": 0, "magnetic_order": "antiferromagnetic"}, "notes_on_the_results": {"notes": ["Part of Cm 6d lies far down, among the s bands, which pull its lower mark down to −12.4 eV, and can pull its centre too, which comes out at −4.23 eV, so neither is given as a value.", "The highest energy at which Ba 5p holds most of the states is −12.51 eV, with no empty range between that and the next filled states."]}, "run_times": {"this_property": ["Our DFT code, r²SCAN single point with density of states, 2 runs (28 atoms, 36 k-points, 280-point k-mesh for the density of states, spin-polarised): 7.0 to 7.3 min each on 16 vCPUs (Intel Xeon).", "Of these, the runs added for the analysis of the shells (methods run: r²SCAN) used 1.9 vCPU-hours.", "Of these, the runs added for the analysis of the band edges (methods run: r²SCAN) used 2.0 vCPU-hours.", "A calculation may also rest on runs that weren't added for it."]}}